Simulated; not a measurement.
{"formula": "Y2AlGe6", "space_group": "C2/m", "property": "orbital make-up of the electronic states", "method": {"name": "r²SCAN, with Löwdin's projections of the states", "program": "our DFT code", "known_error": "In our tests on 61 crystals, our DFT code and VASP agreed within 0.05 eV on a centre and 1 point on a share nine times in ten, but another choice of orbitals often changes a share by 10 to 60% of itself, and typically moves a centre by 0.1 eV, or by 0.3 for an early metal's d and 0.7 for a metal's p."}, "notes": ["Our DFT code projects the states on free atoms' orbitals, made orthogonal by Löwdin's method, and our own script averages over energy, so counts and shares are approximate.", "A shell's centre is the mean energy of the middle 80% of its filled states, over all its element's atoms, and its marks are the means around their 10% and 90% points. Its count includes its share of the bonds, so a formally empty shell has one too.", "Energies are from the Fermi level, and states are counted down to −17 eV. A shell may have gaps between its marks, so its centre is a mean and needn't be a level. Weight in a distant band can pull a mark far out, and the centre too.", "Densities of states are of both spins, and are converged to about 5%, except beside narrow peaks and in dips. Those at the Fermi level are averaged over about 0.1 eV, so beside a steep edge they take in its tail.", "The rest of the states lies in shells that aren't named, such as most elements' outer s, or in no orbital, as between the atoms. Most metals' empty p shells aren't projected on, so their neighbours' counts and shares take in part of that weight.", "The d shell of Y is wide enough to take in part of the neighbours' states, so its weight in the filled states and at the Fermi level can be too high."], "structure": {"cell": {"a": 8.318, "b": 8.54, "c": 10.489, "beta": 102.16}, "sites": [["Y", "8j", 0.0907, 0.2472, 0.3382], ["Al", "4i", 0.1967, 0, 0.8004], ["Ge", "4i", 0.0711, 0, 0.1172], ["Ge", "4i", 0.1468, 0, 0.5582], ["Ge", "4i", 0.3666, 0, 0.4128], ["Ge", "4i", 0.4927, 0, 0.1178], ["Ge", "8j", 0.2172, 0.2868, 0.8828]], "relaxed_in": "r²SCAN", "starting_structure": "a guess, made by putting other elements into another crystal's structure, and relaxing or resizing it with learned potentials"}, "values": {"filled_shells": {"Y 4d": {"electrons_per_atom": 2.1, "centre_eV": -3.02, "lower_mark_eV": -8.7, "upper_mark_eV": -0.5}, "Al 3p": {"electrons_per_atom": 2.0, "centre_eV": -5.35, "lower_mark_eV": -10.9, "upper_mark_eV": -1.8}, "Ge 4s": {"electrons_per_atom": 1.3, "centre_eV": -9.05, "lower_mark_eV": -12.0, "upper_mark_eV": -3.9}, "Ge 4p": {"electrons_per_atom": 2.8, "centre_eV": -3.72, "lower_mark_eV": -8.7, "upper_mark_eV": -1.2}}, "states_at_the_fermi_level_per_eV_per_atom": 0.26, "mean_states_per_eV_per_atom_in_ranges_from_the_fermi_level": {"−1.5 to 0 eV": 0.26, "−0.3 to 0 eV": 0.29, "0 to 0.3 eV": 0.24, "0 to 1.5 eV": 0.43}, "shares_at_the_fermi_level_percent": {"Ge 4p": 44, "Y 4d": 35, "Ge 4s": 12, "Al 3p": 3, "the rest": 6}, "states_at_the_fermi_level_per_eV_per_atom_of_its_element": {"Y 4d": 0.4, "Al 3p": 0.065, "Ge 4s": 0.046, "Ge 4p": 0.17}}, "ground_state": {"method": "r²SCAN", "program": "our DFT code", "energy_above_hull_meV_per_atom": 50, "magnetic_order": "none"}, "notes_on_the_results": {"notes": ["Within 1.5 eV of the Fermi level the density of states, per eV and atom and averaged over about 0.1 eV, is highest (0.60) at +1.40 eV. Within 1.5 eV of the Fermi level it is lowest (0.20) at −0.85 eV."]}, "run_times": {"this_property": ["Our DFT code, r²SCAN single point with density of states (18 atoms, 144 k-points, 847-point k-mesh for the density of states): 96 s on 16 vCPUs (Intel Xeon)."]}}